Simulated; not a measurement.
{"material": "P6₃/mmc Hf(10-10) on P-3m1 La₂O₂Se(01-11)", "family": "metals on semiconductors and insulators", "design": {"substrate": "La2O2Se", "film": "Hf", "fit": 1}, "method": "One abrupt interface between two stoichiometric slabs in vacuum, at 0 K, with the film strained to the substrate. Indices are on the axes of each space group's standard setting. Each crystal was relaxed beforehand in r²SCAN+rVV10 in VASP. The learned potential PET-MAD ranked its faces and endings, and with D3 chose the arrangement, and but for magnetic metals and some other magnets set the film's thinning and inner displacements and each slab's far face, which DFT holds as they are. r²SCAN+rVV10 in our DFT code (PAW, 480 eV, dipole correction) relaxed up to 6 Å on each side of the interface, and the same atoms of each slab alone, for up to three pairs of endings. The values are those of the pair with the highest work of separation less the cost of its two cuts, which is the potential's less what the bare slabs gain in DFT. Band edges are those of the unstrained bulk crystals in HSE06, plus any spin–orbit shift from r²SCAN in VASP, lined up by the atoms' potentials in each slab's middle, and followed to the interface along any field there.", "check_against_measurements": {"summary": "The barriers were compared with published measurements on 249 pairs, whatever face was measured and with a pair's two barriers related by its measured gap, and were 0.45 eV off for electrons and 0.53 for holes (root mean square), with the largest misses on wide gaps. Their differences between two substrates under one metal beat predicting none, though for electrons only narrowly without the gaps of over 5 eV, but those between two metals on one substrate didn't: they were 0.44 eV off against 0.38, though 70% of those measured at 0.2 eV or more had the right sign. The works were compared with those of 62 pairs, mostly from liquid drops on ceramics or glass and then raised by 28% (the median by which the solid metals' calculated surface energies exceed their liquids' measured surface tensions), and were 0.76 J/m² too high on average, most of all on nitrides, SiC and diamond, and their differences were worse than predicting none (1.04 against 0.54 J/m²). The dipole is unchecked. Where two metals' barriers were calculated to differ by 0.65 eV or more, the measured difference was typically a third of that, so a ranking of metals is the calculation's, and may not hold in real contacts. The 25 electron barriers that were calculated at 0.6 eV or less, with 1.5 eV or more for holes, were 0.5 eV too low on average. About a fifth of the library was added after this comparison: most of its magnets, ordered alloys and semimetals, every crystal of over 24 atoms, and those with Pr, Nd or a noble gas. Eleven electron barriers with those metals, seven of them Cr's, were then 0.77 eV off, or 0.43 without Cr on BN, which was 2.2 eV too low. Three more were stopped unfinished.", "properties": {"electron barrier": {"bar": "missed, with an error in a change of substrate of 0.63 eV, against a bar of 0.40 and 1.31 for predicting no change", "least_change_taken_as_resolved": "0.65 eV"}, "hole barrier": {"bar": "missed, with an error in a change of substrate of 0.80 eV, against a bar of 0.40 and 1.71 for predicting no change", "least_change_taken_as_resolved": "0.8 eV"}}, "failed": {"a barrier's change between two metals on one substrate": "an error of 0.44 eV, against a bar of 0.40 and 0.38 for predicting no change", "work of separation": "an error in a change of 1.04 J/m², against a bar of 0.45 and 0.54 for predicting no change"}}, "known_limit": "Against measurements of liquid metals on crystals with a gap, this method's works of separation did worse than predicting no change. They are those of ideal, clean faces, and can be many times the measured ones, above all on diamond, SiC and nitrides.", "warnings": ["Nothing tests how far the two crystals would react in time, or whether this interface could be grown. Other faces, endings or oxygen contents can give very different values."], "caution": "Some of these results are doubtful; see the notes after them.", "substrate": {"formula": "La2O2Se", "space_group": "P-3m1", "lattice_lengths_A": [4.074, 4.074, 7.153], "face": "(01-11)", "cells_in_the_ending": 1, "outer_planes_before_relaxing": "O, La₂Se at 0.9 Å, O at 1.8 Å", "on_the_relaxed_bare_face": "each element's outermost atom lies at a depth of 0.0 Å for O, 0.5 Å for Se and 0.5 Å for La", "hse06_gap_eV": 3.26, "r2scan_rvv10_gap_without_spin_orbit_coupling_eV": 2.71, "spin_orbit_coupling_included": true, "bare_ionisation_energy_eV": 5.08, "bare_electron_affinity_eV": 1.82}, "film": {"formula": "Hf", "space_group": "P6_3/mmc", "lattice_lengths_A": [3.183, 3.183, 5.022], "face": "(10-10)", "cells_in_the_ending": 1, "outer_planes_before_relaxing": "Hf, Hf at 0.9 Å, Hf at 2.8 Å", "note": "The lattice lengths are the unstrained crystal's, and the bare levels the strained film's.", "bare_work_function_eV": 4.02}, "fit": "4 cells of Hf(10-10) on 2 of La₂O₂Se(01-11), with [2-423] along [2-1-10], in 65.0 Å² and 100 atoms; the film is strained by +1.8% and −0.1% in the plane and −0.4% along its normal", "values": {"electron_barrier_eV": 0.37, "hole_barrier_eV": 2.89, "work_of_separation_J_per_m2": 1.66, "shortest_distance_across_A": 2.08, "interface_dipole_eV": 1.84}, "standard_errors": {"electron_barrier_eV": 0.2, "hole_barrier_eV": 0.2, "interface_dipole_eV": 0.2}, "definitions": {"electron_barrier_eV": "The substrate's conduction edge less the Fermi level.", "hole_barrier_eV": "The Fermi level less the substrate's valence edge.", "work_of_separation_J_per_m2": "The energy to part the interface into two relaxed slabs, with the film still strained.", "shortest_distance_across_A": "The shortest distance between an atom of the substrate and one of the film.", "interface_dipole_eV": "How far joining raises the film's levels against the substrate's, from where a common vacuum level puts them.", "standard_errors": "Rough allowances for tied endings, a field in a slab, charge in r²SCAN's bands or a semimetal's gap on the k-mesh. They aren't statistical, and leave out the method's own error."}, "search": ["the learned potential PET-MAD, with D3's dispersion, relaxed 32 placings, and has a work of separation of 1.85 J/m² for this one", "La₂O₂Se ends, before relaxing and in one cell of its face, in O, La₂Se at 0.9 Å, O at 1.8 Å", "Hf ends, before relaxing and in one cell of its face, in Hf, Hf at 0.9 Å, Hf at 2.8 Å"], "other_endings": [], "bonding": "shortest distance across 2.08 Å (Hf–O, the film's atom first); contacts within 1.17 times their covalent radii and 0.7 Å of both atoms' shortest: Hf–O 3.1 per nm² at 2.08–2.17 Å, Hf–Se 7.7 per nm² at 2.90–3.32 Å, Hf–La 6.2 per nm² at 3.50–3.67 Å", "structure": {"cell_A": [[-8.148, 0.0, 0.0], [2.037, -7.975, 0.0], [0.0, 0.0, 44.8]], "symbols": "O La Se La O O La Se La O O La Se La O O La Se La O O La Se La O O La Se La O O La Se La O O La Se La O O La Se La O O La Se La O O La Se La O O La Se La O Hf Hf Hf Hf Hf Hf Hf Hf Hf Hf Hf Hf Hf Hf Hf Hf Hf Hf Hf Hf Hf Hf Hf Hf Hf Hf Hf Hf Hf Hf Hf Hf Hf Hf Hf Hf Hf Hf Hf Hf", "substrate_atoms": 60, "positions_from_the_learned_potential_A": [[-6.11, -4.68, 6.95], [-0.01, -5.74, 7.47], [-0.0, -0.22, 7.43], [-6.11, -2.57, 7.86], [-0.0, -3.59, 8.63], [-0.0, -6.26, 9.81], [-6.11, -7.34, 10.57], [-6.11, -1.72, 10.76], [-0.0, -4.11, 10.93], [-6.11, -5.19, 11.65], [-6.11, -7.81, 12.98], [-6.11, -0.92, 13.76], [0.0, -3.29, 13.9], [-6.11, -5.66, 14.04], [0.0, -6.75, 14.82], [-6.11, -1.4, 16.14], [0.0, -2.49, 16.92], [-6.11, -4.85, 17.06], [-0.0, -7.22, 17.21], [0.0, -0.33, 17.98], [-0.04, -2.94, 19.33], [-6.12, -4.02, 19.99], [0.0, -6.39, 20.38], [-0.05, -0.77, 20.31], [-6.1, -1.75, 20.98], [-6.12, -4.44, 22.35], [0.1, -5.34, 23.36], [-1.94, -7.78, 24.15], [-6.01, -2.16, 23.25], [0.14, -3.0, 24.04], [-2.04, -4.68, 6.95], [-4.08, -5.74, 7.47], [-4.08, -0.22, 7.43], [-2.04, -2.57, 7.86], [-4.07, -3.59, 8.63], [-4.08, -6.26, 9.81], [-2.04, -7.34, 10.57], [-2.04, -1.72, 10.76], [-4.07, -4.11, 10.93], [-2.04, -5.19, 11.65], [-2.04, -7.81, 12.98], [-2.04, -0.92, 13.76], [-4.07, -3.29, 13.9], [-2.04, -5.66, 14.04], [-4.07, -6.75, 14.82], [-2.04, -1.4, 16.14], [-4.07, -2.49, 16.92], [-2.04, -4.85, 17.06], [-4.07, -7.22, 17.21], [-4.07, -0.33, 17.98], [-4.04, -2.95, 19.32], [-2.03, -4.02, 20.09], [-4.07, -6.42, 20.24], [-4.02, -0.77, 20.27], [-2.05, -1.83, 21.21], [-2.01, -4.52, 22.53], [-4.1, -5.59, 23.11], [-6.13, -7.85, 24.03], [-2.13, -2.4, 23.58], [-4.26, -3.45, 24.1], [-4.69, -0.99, 37.85], [-2.4, -5.97, 36.99], [-3.93, -7.97, 35.2], [-3.67, -4.98, 34.3], [-4.69, -0.99, 32.45], [-2.4, -5.98, 31.56], [-3.91, -7.97, 29.69], [-3.71, -4.99, 28.82], [-4.83, -0.95, 26.92], [-2.36, -5.93, 26.27], [-5.2, -6.97, 37.85], [-4.95, -3.98, 36.99], [-6.47, -5.97, 35.2], [-6.22, -2.99, 34.3], [-5.2, -6.97, 32.45], [-4.94, -3.98, 31.56], [-6.49, -5.98, 29.74], [-6.22, -2.99, 28.79], [-5.19, -6.9, 26.66], [-4.72, -3.88, 26.06], [-2.14, -2.98, 37.85], [0.14, -7.97, 36.99], [-3.42, -1.99, 35.2], [-1.13, -6.98, 34.3], [-2.14, -2.99, 32.45], [0.15, -7.97, 31.56], [-3.44, -1.99, 29.73], [-1.14, -7.03, 28.82], [-2.16, -2.89, 27.19], [0.09, -7.96, 26.14], [0.4, -4.98, 37.85], [-7.49, -1.98, 36.99], [-0.87, -3.98, 35.2], [-0.62, -0.99, 34.3], [0.4, -4.98, 32.45], [-7.49, -1.99, 31.56], [-0.86, -3.98, 29.71], [-0.53, -0.89, 28.74], [0.47, -5.1, 27.12], [0.42, -2.22, 26.01]], "relaxed_positions_A": [[-6.11, -4.68, 6.95], [-0.01, -5.74, 7.47], [-0.0, -0.22, 7.43], [-6.11, -2.57, 7.86], [-0.0, -3.59, 8.63], [-0.0, -6.26, 9.81], [-6.11, -7.34, 10.57], [-6.11, -1.72, 10.76], [-0.0, -4.11, 10.93], [-6.11, -5.19, 11.65], [-6.11, -7.81, 12.98], [-6.11, -0.92, 13.76], [0.0, -3.29, 13.9], [-6.11, -5.66, 14.04], [0.0, -6.75, 14.82], [-6.11, -1.4, 16.14], [0.0, -2.49, 16.92], [-6.11, -4.85, 17.06], [0.0, -7.22, 17.21], [0.0, -0.33, 17.98], [-0.03, -2.94, 19.31], [-6.12, -4.03, 20.05], [0.01, -6.4, 20.31], [-0.04, -0.78, 20.36], [-6.1, -1.77, 21.0], [-6.13, -4.45, 22.33], [0.08, -5.36, 23.46], [-1.91, -7.79, 24.01], [-6.01, -2.18, 23.31], [0.15, -3.02, 24.1], [-2.04, -4.68, 6.95], [-4.08, -5.74, 7.47], [-4.08, -0.22, 7.43], [-2.04, -2.57, 7.86], [-4.07, -3.59, 8.63], [-4.08, -6.26, 9.81], [-2.04, -7.34, 10.57], [-2.04, -1.72, 10.76], [-4.07, -4.11, 10.93], [-2.04, -5.19, 11.65], [-2.04, -7.81, 12.98], [-2.04, -0.92, 13.76], [-4.07, -3.29, 13.9], [-2.04, -5.66, 14.04], [-4.07, -6.75, 14.82], [-2.04, -1.4, 16.14], [-4.07, -2.49, 16.92], [-2.04, -4.85, 17.06], [-4.07, -7.22, 17.21], [-4.07, -0.33, 17.98], [-4.04, -2.94, 19.3], [-2.02, -4.03, 20.13], [-4.07, -6.43, 20.21], [-4.03, -0.77, 20.32], [-2.05, -1.83, 21.17], [-2.02, -4.51, 22.49], [-4.1, -5.59, 23.14], [-6.16, -7.88, 23.98], [-2.13, -2.42, 23.62], [-4.25, -3.48, 24.12], [-4.7, -1.03, 37.86], [-2.41, -6.01, 37.0], [-3.93, -8.01, 35.21], [-3.68, -5.02, 34.3], [-4.69, -1.03, 32.46], [-2.4, -6.01, 31.57], [-3.92, -8.0, 29.7], [-3.7, -5.06, 28.85], [-4.83, -1.01, 26.98], [-2.43, -6.08, 26.28], [-5.2, -7.01, 37.86], [-4.95, -4.02, 37.0], [-6.48, -6.01, 35.21], [-6.23, -3.03, 34.3], [-5.2, -7.01, 32.46], [-4.95, -4.02, 31.57], [-6.5, -6.01, 29.73], [-6.23, -3.03, 28.83], [-5.25, -6.91, 26.67], [-4.72, -3.94, 26.1], [-2.15, -3.02, 37.86], [0.14, -8.0, 37.0], [-3.42, -2.02, 35.21], [-1.13, -7.01, 34.3], [-2.15, -3.02, 32.46], [0.14, -8.01, 31.57], [-3.42, -2.04, 29.73], [-1.14, -7.05, 28.84], [-2.14, -2.99, 27.18], [0.06, -8.0, 26.17], [0.4, -5.01, 37.86], [-7.5, -2.02, 37.0], [-0.88, -4.02, 35.21], [-0.62, -1.03, 34.3], [0.4, -5.02, 32.46], [-7.49, -2.03, 31.57], [-0.87, -4.0, 29.74], [-0.57, -0.94, 28.78], [0.43, -5.06, 27.1], [0.41, -2.18, 26.08]], "largest_force_eV_per_A": 0.047}, "notes_on_the_results": {"warnings": ["The Fermi level has reached r²SCAN's own conduction band, whose carriers hold it back, so the barriers are less sure. The edges are read just behind the relaxed atoms."]}, "run_times": ["structure search with the learned potential PET-MAD and D3 (100 atoms): 118 s on 16 vCPUs (AMD EPYC).", "r²SCAN+rVV10 potentials and edges of a bulk crystal in our DFT code (5 atoms): 5 s on 16 vCPUs (AMD EPYC).", "HSE06 band edges of a bulk crystal in our DFT code (5 atoms): 7 s on 16 vCPUs (AMD EPYC).", "r²SCAN+rVV10 relaxation of a slab in our DFT code, 3 runs (40 to 100 atoms): 45 to 414 s each on 16 vCPUs (Intel Xeon).", "r²SCAN+rVV10 single point of a slab in our DFT code, 3 runs (40 to 100 atoms): 74 to 428 s each on 16 vCPUs (AMD EPYC, Intel Xeon)."]}